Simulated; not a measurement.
{"formula": "Sr2Ca3Sb4", "space_group": "P2_1/c", "property": "Seebeck coefficient against doping and temperature", "of": {"carriers": "holes"}, "method": {"name": "Boltzmann equation at a constant relaxation time, on HSE06's bands with spin–orbit coupling, as our own script fitted them to its levels and r²SCAN's", "program": "The DFT code and BoltzTraP2 26.3.1", "known_error": "In our tests on 16 doped crystals with gaps under 1 eV in r²SCAN, it missed 66 measured coefficients by 20 μV/K in the median, and nine in ten by under 70. Our checks add no k-points between the lines that a note describes, so a value can occasionally be off by several times what they show, above all where many bands cross near an edge, as in a supercell."}, "notes": ["The undoped values hang on the gap, and the coefficient above all on the assumption that electrons and holes have the same relaxation time. At 300 K they hold only for a perfect crystal, since a real one's defects can outnumber so few carriers.", "Each mass is that of one parabolic band with as many holes and the same conductivity or Seebeck coefficient. Those are of the holes alone, and count the undoped crystal's own among them.", "The values without an axis are for grains of all orientations side by side. In so low a symmetry the axes are the conductivity's principal ones, which are found anew at each doping and temperature.", "While one sign of carrier conducts, the coefficient depends on how the relaxation time changes with energy, and not on its length. The second set of values has scattering in proportion to the density of states, which in doped crystals missed measurements by more, nearly always falling short, and sometimes had the wrong sign.", "Doping only moves the Fermi level in the static crystal's bands, which is crude at 10²¹ per cm³. Phonon drag and polarons are left out, and whether the crystal can be so doped or so heated isn't calculated."], "caution": "Some of these results are doubtful; see the notes after them.", "values": {"net_doping_per_cm3": [1e+18, 1e+19, 1e+20, 1e+21], "seebeck_coefficient_microvolt_per_K": {"300 K": [508, 313, 143, 49], "600 K": [null, 376, 237, 89], "900 K": [null, null, 249, 114]}, "seebeck_coefficient_with_scattering_by_density_of_states_microvolt_per_K": {"300 K": [444, 249, 79, 3], "600 K": [293, 330, 156, 26], "900 K": [null, null, 193, 53]}, "seebeck_coefficient_by_axis_microvolt_per_K": {"best conducting": {"300 K": [515, 320, 152, 55], "600 K": [null, 422, 249, 96], "900 K": [null, null, 287, 120]}, "second": {"300 K": [500, 304, 132, 22], "600 K": [-393, 327, 211, 57], "900 K": [-387, -350, 193, 88]}, "third": {"300 K": [490, 294, 117, 35], "600 K": [null, 218, 196, 69], "900 K": [null, null, 91, 102]}}, "conductivity_over_relaxation_time_1e18_per_ohm_m_s": {"300 K": [0.042, 0.41, 3.7, 24], "600 K": [0.13, 0.34, 3.0, 21], "900 K": [1.1, 1.1, 2.6, 18]}, "conductivity_over_relaxation_time_by_axis_1e18_per_ohm_m_s": {"best conducting": {"300 K": [0.081, 0.8, 7.4, 58], "600 K": [0.2, 0.7, 6.5, 51], "900 K": [1.6, 1.7, 5.6, 44]}, "second": {"300 K": [0.025, 0.25, 2.1, 9.6], "600 K": [0.12, 0.18, 1.5, 8.2], "900 K": [1.1, 0.96, 1.2, 6.8]}, "third": {"300 K": [0.02, 0.19, 1.6, 5.3], "600 K": [0.078, 0.14, 1.1, 5.0], "900 K": [null, 0.59, 0.92, 4.5]}}, "undoped_seebeck_coefficient_microvolt_per_K": {"300 K": null, "600 K": null, "900 K": -118}, "undoped_seebeck_coefficient_with_scattering_by_density_of_states_microvolt_per_K": {"300 K": null, "600 K": null, "900 K": null}, "undoped_seebeck_coefficient_by_axis_microvolt_per_K": {"best conducting": {"300 K": null, "600 K": null, "900 K": null}, "second": {"300 K": -662, "600 K": -476, "900 K": -390}, "third": {"300 K": null, "600 K": null, "900 K": null}}, "undoped_conductivity_over_relaxation_time_1e18_per_ohm_m_s": {"300 K": null, "600 K": 0.13, "900 K": 1.1}, "undoped_conductivity_over_relaxation_time_by_axis_1e18_per_ohm_m_s": {"best conducting": {"300 K": 0.0005, "600 K": 0.19, "900 K": 1.6}, "second": {"300 K": 0.00037, "600 K": 0.13, "900 K": 1.2}, "third": {"300 K": null, "600 K": null, "900 K": null}}, "undoped_carriers_of_each_sign_per_cm3": {"300 K": 4300000000000000.0, "600 K": 1.8e+18, "900 K": 1.8e+19}, "fermi_level_below_the_valence_band_top_eV": {"300 K": [-0.09, -0.03, 0.05, 0.21], "600 K": [-0.2, -0.12, 0.01, 0.19], "900 K": [-0.2, -0.18, -0.06, 0.16]}, "conductivity_mass_in_electron_masses": {"300 K": [0.67, 0.68, 0.76, 1.2], "600 K": [0.87, 0.88, 0.93, 1.3], "900 K": [1.1, 1.1, 1.2, 1.5]}, "seebeck_mass_in_electron_masses": {"300 K": [1.1, 1.1, 1.2, 1.7], "600 K": [null, 1.4, 1.4, 1.6], "900 K": [null, null, 1.5, 1.4]}, "highest_power_factor_over_relaxation_time_1e10_W_per_m_K2_s": {"300 K": 8.1, "600 K": null, "900 K": null}, "doping_at_that_power_factor_per_cm3": {"300 K": 4e+20, "600 K": null, "900 K": null}, "seebeck_coefficient_at_that_power_factor_microvolt_per_K": {"300 K": 86, "600 K": null, "900 K": null}, "with_a_coefficient_of_at_least_100_microvolt_per_K": {"highest_power_factor_over_relaxation_time_1e10_W_per_m_K2_s": {"300 K": 8.0}, "doping_at_that_power_factor_per_cm3": {"300 K": 2e+20}, "seebeck_coefficient_at_that_power_factor_microvolt_per_K": {"300 K": 100}}, "gap_of_these_bands_eV": 0.52}, "structure": {"cell": {"a": 8.905, "b": 8.387, "c": 8.32, "beta": 112.99}, "sites": [["Sr", "4e", 0.3175, 0.186, 0.4519], ["Ca", "2a", 0, 0, 0], ["Ca", "4e", 0.277, 0.6522, 0.2826], ["Sb", "4e", 0.0053, 0.1234, 0.623], ["Sb", "4e", 0.4012, 0.5405, 0.6766]], "relaxed_in": "r²SCAN+rVV10", "starting_structure": "a guess, made by putting other elements into another crystal's structure, and relaxing or resizing it with learned potentials"}, "ground_state": {"method": "r²SCAN+rVV10", "program": "dft", "energy_above_hull_meV_per_atom": 0, "magnetic_order": "none"}, "notes_on_the_results": {"notes": ["The bands are r²SCAN's, corrected by a fit to HSE06's own levels at 34 k-points. Near the edges the fit misses a point that is left out of it by about 3 meV, on average.", "The bands have a gap of 0.52 eV. HSE06 was made self-consistent on a thin k-mesh, which can widen a narrow gap by about 0.05 eV.", "Within 0.3 eV of their top, the valence bands have maxima at a point near k = (0, 0, 0.35) (2 valleys) and at the zone-boundary point k = (0.5, 0, 0) (one valley, 0.23 eV lower). Here k is in the reciprocal axes of the conventional cell. Valleys with a barrier of under 15 meV between them count as one. Where two bands cross, the interpolation can make the crossing look like a valley.", "The sums count the calculated bands' states within 1.2 eV of the band edges, with BoltzTraP2's limit on the Fermi function's argument (fd._FD_XMAX) set to 60. For the second set, our script finds the mean squared velocity at each energy in bins of 0.005 meV, on up to eight randomly shifted k-meshes.", "BoltzTraP2 interpolated the bands from 2,271 k-points that symmetry leaves distinct, and misses further points near the edges by about 2 meV. The crystal's lattice planes lie up to 8.4 Å apart, so each k-point near a band edge was put on a line of 12 across the zone, at right angles to those planes. As a check, the sums were repeated with lines of half as many, and with a Fourier series that is smoother from one line to the next, each time with other random shifts. That changes the given tables of Seebeck coefficients and conductivities by 5% or less, with a coefficient's size taken as at least 86 μV/K and at most 500. Any that it changes by over 5%, or doesn't give, is null, as is an axis's coefficient wherever its conductivity is. So is any mass or power factor that rests on one, or itself changes by over 10%, or whose best doping isn't settled.", "The undoped crystal's own electrons and holes change the coefficient by 10 μV/K or more up to 10¹⁹ per cm³ at 600 K and up to 10²⁰ at 900 K, and the second set's often at heavier doping and lower temperature too. Those values, of which some even have their sign reversed, hang on the gap, and on giving electrons and holes the same relaxation time.", "The highest power factor is sought among the dopings of 10¹⁷ to 10²¹ per cm³ that give the coefficient the carriers' own sign, and leave the Fermi level within 0.5 eV of the gap. At 300 K its coefficient is under 100 μV/K in size, so the carriers' own conduction of heat would leave a poor thermoelectric.", "The remaining notes are on the crystal's structure and ground state.", "In r²SCAN+rVV10, a gap as narrow as this crystal's is often half the real one, or less."]}, "run_times": {"this_property": ["r²SCAN single point (18 atoms, 16 k-points): 17 s on 4 vCPUs (AMD EPYC).", "r²SCAN single point (18 atoms, 72 k-points): 12 s on 16 vCPUs (AMD EPYC).", "r²SCAN single point with band energies, 6 runs (18 atoms, 40 k-points): from 12 s (bands at 17 k-points) to 36 s (bands at 114 k-points) on 16 vCPUs (AMD EPYC), summing to 1.9 min.", "r²SCAN+SOC single point with band energies, 13 runs (18 atoms, 36 k-points): from 17 s (bands at 4 k-points) to 2.6 min (bands at 61 k-points) on 16 vCPUs, summing to 19 min.", "Gaussian-process model of a hybrid's correction to the bands, 3 runs: 3 to 4 s each on 4 vCPUs (AMD EPYC), summing to 10 s.", "HSE06+SOC single point with band energies, 4 runs (18 atoms, 6 k-points, light settings): from 2.1 min to 4.6 min (both of those: bands at 9 k-points) on 32 vCPUs (Intel Xeon), summing to 12 min.", "r²SCAN+SOC single point with band energies, 24 runs (18 atoms, 36 k-points): from 90 s (bands at 70 k-points) to 7.1 min (bands at 69 k-points) on 16 vCPUs (Intel Xeon), summing to 78 min.", "BoltzTraP2, band interpolation and Boltzmann transport, 3 runs (18 atoms, 10 bands): from 33 s to 69 s (both of those: 2,271 irreducible k-points) on 4 vCPUs (AMD EPYC), summing to 2.5 min.", "BoltzTraP2, band interpolation and search for valleys (18 atoms, 10 bands, 605 irreducible k-points): 14 s on 4 vCPUs (AMD EPYC).", "Together these used 33 vCPU-hours."]}}